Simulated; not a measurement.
{"property": "energy of slip along a plane", "host": "ZnS", "host_structure": "zinc-blende", "slip": "slip by 1/2[1 -1 0] on (1 1 1), in the shuffle set", "series": ["The slip by 1/2[1 -1 0] on (1 1 1), in the shuffle set in zinc-blende crystals", "Slip in zinc-blende ZnS"], "definition": "It's the generalised stacking-fault energy: the excess over the perfect crystal, for each unit of area, as the crystal above a plane slips on that below. Its highest value is the unstable fault energy, and isn't a dislocation's Peierls barrier. On the straight path the atoms and the cell relax only along the normal. Its second half mirrors its first. On the free path they also relax sideways, at right angles to the vector. No atom relaxes along the vector, and the plane keeps its smallest cell, so a lower route may exist.", "method": "r²SCAN, with plane waves and PAW, in a leaning periodic cell of 14 atoms with no vacuum, and one slip plane in its 22 Å. The learned potential PET-MAD mapped 143 shifts, up to 1.3 Å to either side of the straight path. Its lowest route gave the free path's starts. The plane waves faded out smoothly about a cutoff of 360 eV, with Gaussian smearing of 0.05 eV, and energies are taken to zero width. It was relaxed on 7×7×1 k-points, and its energy is on 12×12×1. The DFT code's search for lower electronic states ran on each final structure, and included magnetic ones. HSE06, PBEsol and LDA repeated the highest points as single points on r²SCAN's structures, at 300, 300 and 300 eV. The structures were scaled by 0.994 for PBEsol and 0.983 for LDA, which brings the pure host to that functional's own volume. HSE06 took the coarser mesh, and its energies add r²SCAN's change from that to the finer one. There is no spin–orbit coupling, and no vibration or temperature. Neighbours are listed out to 2.85 Å, or to 1.22 times the nearest one's distance if that is more.", "known_errors": "The energy of slip hasn't been checked against measurements. Cells half as long again moved six curves' tops by 0.3% on average. A search on a wider grid, with about four times the points, found no lower unbroken path for any of 20 curves drawn at random.", "geometry_r2SCAN": {"vector_in_the_printed_cells_ang": [1.906, -3.301, 0.0], "its_length_ang": 3.812, "gap_between_the_atomic_planes_ang": 2.334}, "straight_path": {"highest_energy_mJ_per_m2": {"r2SCAN": 986, "HSE06": 957, "PBEsol": 937, "LDA": 995}, "agreement": "The methods agree on the sign. They span 58, or 6% of their mean size.", "its_share_of_the_vector": 0.5, "steepest_slope_r2SCAN_GPa": 8.65, "curve_r2SCAN": {"share_of_the_vector": [0.071, 0.143, 0.214, 0.286, 0.357, 0.429, 0.5], "energy_mJ_per_m2": [31.1, 125, 282, 492, 725, 913, 986], "restoring_stress_GPa": [2.29, 4.61, 6.85, 8.44, 8.21, 5.14, 0.0], "expansion_along_the_normal_ang": [0.0, -0.01, -0.02, -0.02, 0.0, 0.02, 0.04], "gap_on_the_mesh_eV": [3.08, 3.03, 2.95, 2.83, 2.66, 2.49, 2.4], "shortest_distance_across_the_plane_ang": ["Zn–S 2.34", "Zn–S 2.36", "Zn–S 2.41", "Zn–S 2.49", "Zn–S 2.61", "Zn–S 2.78", "Zn–S 2.96"]}, "at_the_highest_point_r2SCAN": {"on_the_coarser_mesh_mJ_per_m2": 988, "nearest_inequivalent_atoms": [{"element": "Zn", "height_ang": -4.3, "neighbours_ang": "3 S at 2.332, 1 S at 2.344", "bader_charge_e": 0.96}, {"element": "S", "height_ang": -1.95, "neighbours_ang": "4 Zn at 2.346", "bader_charge_e": -0.94}, {"element": "Zn", "height_ang": -1.14, "neighbours_ang": "3 S at 2.347", "bader_charge_e": 1.01}, {"element": "S", "height_ang": 1.14, "neighbours_ang": "3 Zn at 2.356", "bader_charge_e": -1.02}, {"element": "Zn", "height_ang": 1.98, "neighbours_ang": "1 S at 2.335, 3 S at 2.356", "bader_charge_e": 0.96}, {"element": "S", "height_ang": 4.31, "neighbours_ang": "3 Zn at 2.330, 1 Zn at 2.335", "bader_charge_e": -0.96}], "cell_ang": [[3.812, 0.0, 0.0], [1.906, 3.301, 0.0], [-0.953, -0.55, 21.824]], "atoms_ang": ["S 0.000 0.000 1.149", "Zn 1.906 1.100 1.917", "S 1.906 1.100 4.260", "Zn 3.812 2.201 5.031", "S 3.812 2.201 7.375", "Zn 0.000 0.000 8.192", "S 2.859 1.650 10.462", "Zn 4.764 2.751 11.305", "S 4.764 2.751 13.640", "Zn 0.953 0.550 14.405", "S 0.953 0.550 16.749", "Zn 2.859 1.650 17.517", "S 2.859 1.650 19.861", "Zn 4.764 2.751 20.629"]}}, "free_path": {"highest_energy_mJ_per_m2": {"r2SCAN": 854, "HSE06": 839, "PBEsol": 817, "LDA": 867}, "agreement": "The methods agree on the sign. They span 50, or 6% of their mean size.", "its_share_of_the_vector": 0.5, "curve_r2SCAN": {"share_of_the_vector": [0.071, 0.143, 0.214, 0.286, 0.357, 0.429, 0.5, 0.571, 0.643, 0.714, 0.786, 0.857, 0.929], "energy_mJ_per_m2": [31.0, 123, 271, 461, 656, 802, 854, 802, 656, 461, 271, 123, 31.0], "restoring_stress_GPa": [2.27, 4.46, 6.36, 7.38, 6.63, 3.78, 0.0, -3.79, -6.63, -7.38, -6.36, -4.46, -2.27], "expansion_along_the_normal_ang": [0.0, -0.01, -0.03, -0.04, -0.06, -0.08, -0.09, -0.08, -0.06, -0.04, -0.03, -0.01, 0.0], "move_to_the_side_ang": [-0.02, -0.07, -0.14, -0.26, -0.42, -0.58, -0.66, -0.58, -0.42, -0.26, -0.14, -0.07, -0.02], "gap_on_the_mesh_eV": [3.08, 3.03, 2.96, 2.87, 2.78, 2.69, 2.65, 2.69, 2.78, 2.87, 2.96, 3.03, 3.08], "shortest_distance_across_the_plane_ang": ["Zn–S 2.34", "Zn–S 2.36", "Zn–S 2.41", "Zn–S 2.48", "Zn–S 2.59", "Zn–S 2.75", "Zn–S 2.94", "Zn–S 2.75", "Zn–S 2.59", "Zn–S 2.48", "Zn–S 2.41", "Zn–S 2.36", "Zn–S 2.34"]}, "at_the_highest_point_r2SCAN": {"on_the_coarser_mesh_mJ_per_m2": 856, "nearest_inequivalent_atoms": [{"element": "Zn", "height_ang": -4.21, "neighbours_ang": "3 S at 2.332, 1 S at 2.340", "bader_charge_e": 0.97}, {"element": "S", "height_ang": -1.87, "neighbours_ang": "1 Zn at 2.311, 1 Zn at 2.340, 2 Zn at 2.354", "bader_charge_e": -0.94}, {"element": "Zn", "height_ang": -1.08, "neighbours_ang": "1 S at 2.311, 2 S at 2.354", "bader_charge_e": 1.02}, {"element": "S", "height_ang": 1.08, "neighbours_ang": "1 Zn at 2.333, 2 Zn at 2.377", "bader_charge_e": -1.04}, {"element": "Zn", "height_ang": 1.94, "neighbours_ang": "2 S at 2.333, 2 S at 2.377", "bader_charge_e": 0.96}, {"element": "S", "height_ang": 4.27, "neighbours_ang": "4 Zn at 2.331", "bader_charge_e": -0.96}], "cell_ang": [[3.812, 0.0, 0.0], [1.906, 3.301, 0.0], [-1.526, -0.881, 21.695]], "atoms_ang": ["S 0.072 0.041 1.221", "Zn 1.978 1.142 1.992", "S 1.980 1.143 4.333", "Zn 3.889 2.245 5.106", "S 3.838 2.216 7.446", "Zn 0.000 0.000 8.240", "S 2.343 1.353 10.392", "Zn 4.222 2.437 11.251", "S 4.267 2.464 13.583", "Zn 0.456 0.263 14.351", "S 0.453 0.262 16.692", "Zn 2.359 1.362 17.463", "S 2.358 1.361 19.804", "Zn 4.264 2.462 20.575"]}}, "perfect_crystal_r2SCAN": {"space_group": "F-43m (216)", "unstrained_cell_to_which_the_indices_refer": {"a_ang": 5.39, "b_ang": 5.39, "c_ang": 5.39, "alpha": 90.0, "beta": 90.0, "gamma": 90.0}, "bulk_modulus_at_fixed_shape_and_sites_GPa": 79, "unstrained_gap_eV": 2.71, "atoms": [{"element": "S", "neighbours_ang": "4 Zn at 2.334", "bader_charge_e": -0.97}, {"element": "Zn", "neighbours_ang": "4 S at 2.334", "bader_charge_e": 0.97}]}, "run_times": ["r²SCAN relaxation of the perfect crystal, in the DFT code (2 atoms): 7 s on 8 vCPUs (AMD EPYC).", "a search of paths of slip on the learned potential PET-MAD (8 atoms): 25 s on 16 vCPUs (AMD EPYC).", "r²SCAN single points of the perfect crystal, in the DFT code (14 atoms): 18 s on 8 vCPUs (AMD EPYC).", "r²SCAN relaxations and single points along a slip, in the DFT code, 3 runs (14 atoms): 19 to 198 s each on 16 vCPUs (AMD EPYC).", "HSE06 single points on r²SCAN's structures, in the DFT code (14 atoms): 129 s on 16 vCPUs (Intel Xeon 6975P-C).", "PBEsol search for the perfect crystal's volume, in the DFT code (2 atoms): 4 s on 8 vCPUs (AMD EPYC).", "PBEsol single points on r²SCAN's structures, in the DFT code (14 atoms): 40 s on 16 vCPUs (Intel Xeon 6975P-C).", "LDA search for the perfect crystal's volume, in the DFT code (2 atoms): 4 s on 8 vCPUs (AMD EPYC).", "LDA single points on r²SCAN's structures, in the DFT code (14 atoms): 38 s on 16 vCPUs (Intel Xeon Platinum 8488C)."]}